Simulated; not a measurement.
{"series": "N₂ molecules in amorphous In–Ga–Zn oxides with In:Ga = 1:1", "what_changes": "Zn's share of the cations, and the rate of cooling where the members' names differ in it", "about": "These values are gathered from the members' own records, and the series may have further members that aren't given here. A pair of members is compared in the methods that have both. The methods disagree on it if two put it in opposite orders, each by more than any stated margin, and it's otherwise too close to tell if one is within that margin. Signs are counted likewise. A percentage is null where the mean size is within the margin. Agreement between methods doesn't show that they're right.", "quantities": [{"quantity": "the mean over sites of the barrier of the lowest hop found at charge 0 (N₂ moves to another place), in eV", "methods_and_checks": ["Plane-wave PAW DFT in our DFT code, in periodic amorphous cells of about 72 metal atoms that a learned potential quenched and r²SCAN relaxed. r²SCAN found the structures, and the hybrids are single points there. DD-PBE0 has 1/ε∞ of exact exchange, and HISS is a double range-separated hybrid. Each site is an O that was chosen beside its cell's widest void. \"HSE06, relaxed\" is no single point, but has each structure converged again in HSE06. At each charge DFT relaxed starting structures about the site. Where a first round of those gave a form of the wanted sort, with an even number of electrons, a learned potential proposed more. The lowest form of that sort was taken, which needn't be the lowest in the cell. Where hops were searched, it then settled, step by step, into any lower minimum that it reaches with its charge kept, either over less than 0.2 eV or, if that minimum is no hop away, by a way no higher than its lowest hop. The film wasn't annealed about it. Only whole, neutral N₂ was searched. The first starts lay within about 3.5 Å of the chosen O, and were followed wherever they relaxed to. No dispersion correction was added, which would lower a molecule's energy in the film. Its turning and rattling are treated as harmonic vibrations, which is crude in a wide void. A hop moves the defect by over 1.5 Å, or changes which anions are bonded to each other. It keeps its charge all the way, and in r²SCAN has a barrier back of at least 0.15 eV. Ways on which the charge leaves for a band weren't aimed at, and don't count. A hop may only cross the void that it's in, and leaving that can take several times as much, so the lowest doesn't show how mobile it is. It starts beside its cell's widest void, so the barriers to leaving that are probably higher than those between narrower places. A hop's barrier is r²SCAN's highest saddle over the start, with no zero-point energy or correction for images. Where it has several, those within 0.1 eV of that one were tested too, and some lower ones, as where its prefactor is large. Its rate adds the waiting time over any of them that lengthens the wait by a quarter or more in some method. An untested one may still be the slowest. A rate is along that one way, and counts no time in any minimum but the start. A hop's end may fall further. A single hop may be undone, so these aren't the activation energies of diffusion. A hop is a site's lowest of its sort in r²SCAN, even where the defect would sooner ionise. A site has no value where none of that sort was converged, and may have none where its search suggests a lower one, so those that have one needn't be typical. Nor has it one in a method in which the hop is shallow, with a filled level at its start or a counted saddle over the conduction edge or within 0.3 eV of it. Of a site's hops that end with the same sort of bonds among anions, only the lowest counts, and none does where a lower way was left unjoined. Two sites that lead to one form and hop count once. The methods share their sites, so they can agree on a difference that is only the sites' scatter. At 14 sites of seven such defects in two compositions, r²SCAN's search was repeated with about twice the starts and paths. Two, of F and Cl in an O's place, found lower starts and hadn't ended. Of the others' 14 lowest barriers, eight stayed within 0.05 eV, and six fell, by 3 to 23%, so a lower hop is often missed. Converged again in cells four times as large, in r²SCAN at the lower cutoff, 13 barriers moved by 0.06 eV (root mean square; 4% of their mean), and one of them by about 20%. Another, which moves 26 atoms, didn't converge there. At the same structures, 94 r²SCAN barriers, none of them O₂'s, differed in VASP by 0.05 eV (root mean square; 4% of their mean), and the oxide ion's by 9%. Against the RPA at the same structures, 131 barriers of F, Cl, N₂ and the oxide ion differed by 8% in r²SCAN, 4% in HSE06, 5% in DD-PBE0 and 14% in HISS (root mean squares, over their mean of 1.3 eV). These defects' prefactors weren't tested, and nor was the harmonic approximation. We know of no measured barrier or rate that is surely this defect's, so these values are unchecked."], "members": [{"member": "In:Ga:Zn = 1:1:0, cooled at 10 K/ps", "note": "Over 8 of 8 sites, with a standard error of about 0.37.", "r²SCAN": 2.06, "HSE06": 2.07, "DD-PBE0": 2.08, "HISS": 2.15, "HSE06, relaxed": 2.07}, {"member": "In:Ga:Zn = 2:2:1, cooled at 10 K/ps", "note": "Over 6 of 8 sites, with a standard error of about 0.16. Those that have it needn't be typical.", "r²SCAN": 1.29, "HSE06": 1.35, "DD-PBE0": 1.36, "HISS": 1.45, "HSE06, relaxed": 1.35}, {"member": "In:Ga:Zn = 1:1:1, cooled at 10 K/ps", "note": "Over 8 of 8 sites, with a standard error of about 0.32.", "r²SCAN": 1.63, "HSE06": 1.68, "DD-PBE0": 1.68, "HISS": 1.76, "HSE06, relaxed": 1.67}, {"member": "In:Ga:Zn = 1:1:2, cooled at 30 K/ps", "note": "Over 8 of 8 sites, with a standard error of about 0.22.", "r²SCAN": 1.87, "HSE06": 1.97, "DD-PBE0": 1.97, "HISS": 2.04, "HSE06, relaxed": 1.96}, {"member": "In:Ga:Zn = 1:1:4, cooled at 10 K/ps", "note": "Over 5 of 6 sites, with a standard error of about 0.29.", "r²SCAN": 1.78, "HSE06": 1.79, "DD-PBE0": 1.78, "HISS": 1.76, "HSE06, relaxed": 1.79}], "agreement": {"margin": 0.52, "all methods": {"on_each_member's_sign": {"agree": 5, "disagree": 0}, "on_each_pair's_order": {"agree": 2, "disagree": 0, "too_close_to_tell": 8}}, "HSE06 against r²SCAN": {"on_each_member's_sign": {"agree": 5, "disagree": 0}, "on_each_pair's_order": {"agree": 2, "disagree": 0, "too_close_to_tell": 8}, "mean_difference": 0.046, "mean_absolute_difference_as_percent_of_the_mean_size": 2.7, "mean_absolute_difference_in_changes_between_members_as_percent_of_their_mean_size": null}, "DD-PBE0 against r²SCAN": {"on_each_member's_sign": {"agree": 5, "disagree": 0}, "on_each_pair's_order": {"agree": 2, "disagree": 0, "too_close_to_tell": 8}, "mean_difference": 0.048, "mean_absolute_difference_as_percent_of_the_mean_size": 2.8, "mean_absolute_difference_in_changes_between_members_as_percent_of_their_mean_size": null}, "HISS against r²SCAN": {"on_each_member's_sign": {"agree": 5, "disagree": 0}, "on_each_pair's_order": {"agree": 2, "disagree": 0, "too_close_to_tell": 8}, "mean_difference": 0.106, "mean_absolute_difference_as_percent_of_the_mean_size": 6.6, "mean_absolute_difference_in_changes_between_members_as_percent_of_their_mean_size": null}, "HSE06, relaxed against r²SCAN": {"on_each_member's_sign": {"agree": 5, "disagree": 0}, "on_each_pair's_order": {"agree": 2, "disagree": 0, "too_close_to_tell": 8}, "mean_difference": 0.042, "mean_absolute_difference_as_percent_of_the_mean_size": 2.4, "mean_absolute_difference_in_changes_between_members_as_percent_of_their_mean_size": null}}}, {"quantity": "the mean over sites of log10 of the rate per second of the lowest hop found at charge 0 (N₂ moves to another place), at 400 °C", "methods_and_checks": ["Plane-wave PAW DFT in our DFT code, in periodic amorphous cells of about 72 metal atoms that a learned potential quenched and r²SCAN relaxed. r²SCAN found the structures, and the hybrids are single points there. DD-PBE0 has 1/ε∞ of exact exchange, and HISS is a double range-separated hybrid. Each site is an O that was chosen beside its cell's widest void. \"HSE06, relaxed\" is no single point, but has each structure converged again in HSE06. At each charge DFT relaxed starting structures about the site. Where a first round of those gave a form of the wanted sort, with an even number of electrons, a learned potential proposed more. The lowest form of that sort was taken, which needn't be the lowest in the cell. Where hops were searched, it then settled, step by step, into any lower minimum that it reaches with its charge kept, either over less than 0.2 eV or, if that minimum is no hop away, by a way no higher than its lowest hop. The film wasn't annealed about it. Only whole, neutral N₂ was searched. The first starts lay within about 3.5 Å of the chosen O, and were followed wherever they relaxed to. No dispersion correction was added, which would lower a molecule's energy in the film. Its turning and rattling are treated as harmonic vibrations, which is crude in a wide void. A hop moves the defect by over 1.5 Å, or changes which anions are bonded to each other. It keeps its charge all the way, and in r²SCAN has a barrier back of at least 0.15 eV. Ways on which the charge leaves for a band weren't aimed at, and don't count. A hop may only cross the void that it's in, and leaving that can take several times as much, so the lowest doesn't show how mobile it is. It starts beside its cell's widest void, so the barriers to leaving that are probably higher than those between narrower places. A hop's barrier is r²SCAN's highest saddle over the start, with no zero-point energy or correction for images. Where it has several, those within 0.1 eV of that one were tested too, and some lower ones, as where its prefactor is large. Its rate adds the waiting time over any of them that lengthens the wait by a quarter or more in some method. An untested one may still be the slowest. A rate is along that one way, and counts no time in any minimum but the start. A hop's end may fall further. A single hop may be undone, so these aren't the activation energies of diffusion. A hop is a site's lowest of its sort in r²SCAN, even where the defect would sooner ionise. A site has no value where none of that sort was converged, and may have none where its search suggests a lower one, so those that have one needn't be typical. Nor has it one in a method in which the hop is shallow, with a filled level at its start or a counted saddle over the conduction edge or within 0.3 eV of it. Of a site's hops that end with the same sort of bonds among anions, only the lowest counts, and none does where a lower way was left unjoined. Rates are from harmonic transition-state theory with quantum modes and no thermal expansion, times Skodje and Truhlar's tunnelling factor for a parabolic barrier. A prefactor is one saddle's rate divided by exp(−barrier/kT), so it includes the zero-point energy, which the barrier leaves out. Every method's rate has r²SCAN's prefactor, in which any other mode within 15 cm⁻¹ of zero counts as 15. Two sites that lead to one form and hop count once. The methods share their sites, so they can agree on a difference that is only the sites' scatter. At 14 sites of seven such defects in two compositions, r²SCAN's search was repeated with about twice the starts and paths. Two, of F and Cl in an O's place, found lower starts and hadn't ended. Of the others' 14 lowest barriers, eight stayed within 0.05 eV, and six fell, by 3 to 23%, so a lower hop is often missed. Converged again in cells four times as large, in r²SCAN at the lower cutoff, 13 barriers moved by 0.06 eV (root mean square; 4% of their mean), and one of them by about 20%. Another, which moves 26 atoms, didn't converge there. At the same structures, 94 r²SCAN barriers, none of them O₂'s, differed in VASP by 0.05 eV (root mean square; 4% of their mean), and the oxide ion's by 9%. Against the RPA at the same structures, 131 barriers of F, Cl, N₂ and the oxide ion differed by 8% in r²SCAN, 4% in HSE06, 5% in DD-PBE0 and 14% in HISS (root mean squares, over their mean of 1.3 eV). These defects' prefactors weren't tested, and nor was the harmonic approximation. We know of no measured barrier or rate that is surely this defect's, so these values are unchecked."], "members": [{"member": "In:Ga:Zn = 1:1:0, cooled at 10 K/ps", "note": "Over 8 of 8 sites, with a standard error of about 2.71.", "r²SCAN": -3.0, "HSE06": -3.1, "DD-PBE0": -3.1, "HISS": -3.6, "HSE06, relaxed": -3.1}, {"member": "In:Ga:Zn = 2:2:1, cooled at 10 K/ps", "note": "Over 6 of 8 sites, with a standard error of about 1.33. Those that have it needn't be typical.", "r²SCAN": 2.9, "HSE06": 2.4, "DD-PBE0": 2.3, "HISS": 1.7, "HSE06, relaxed": 2.5}, {"member": "In:Ga:Zn = 1:1:1, cooled at 10 K/ps", "note": "Over 8 of 8 sites, with a standard error of about 2.35.", "r²SCAN": 0.0, "HSE06": -0.4, "DD-PBE0": -0.4, "HISS": -1.0, "HSE06, relaxed": -0.4}, {"member": "In:Ga:Zn = 1:1:2, cooled at 30 K/ps", "note": "Over 8 of 8 sites, with a standard error of about 1.70.", "r²SCAN": -1.3, "HSE06": -2.1, "DD-PBE0": -2.1, "HISS": -2.6, "HSE06, relaxed": -2.0}, {"member": "In:Ga:Zn = 1:1:4, cooled at 10 K/ps", "note": "Over 5 of 6 sites, with a standard error of about 2.05.", "r²SCAN": -1.1, "HSE06": -1.2, "DD-PBE0": -1.1, "HISS": -0.9, "HSE06, relaxed": -1.1}], "agreement": {"margin": 3.83, "all methods": {"on_each_member's_sign": {"agree": 0, "disagree": 0, "too_close_to_tell": 5}, "on_each_pair's_order": {"agree": 2, "disagree": 0, "too_close_to_tell": 8}}, "HSE06 against r²SCAN": {"on_each_member's_sign": {"agree": 0, "disagree": 0, "too_close_to_tell": 5}, "on_each_pair's_order": {"agree": 2, "disagree": 0, "too_close_to_tell": 8}, "mean_difference": -0.38, "mean_absolute_difference_as_percent_of_the_mean_size": null, "mean_absolute_difference_in_changes_between_members_as_percent_of_their_mean_size": null}, "DD-PBE0 against r²SCAN": {"on_each_member's_sign": {"agree": 0, "disagree": 0, "too_close_to_tell": 5}, "on_each_pair's_order": {"agree": 2, "disagree": 0, "too_close_to_tell": 8}, "mean_difference": -0.38, "mean_absolute_difference_as_percent_of_the_mean_size": null, "mean_absolute_difference_in_changes_between_members_as_percent_of_their_mean_size": null}, "HISS against r²SCAN": {"on_each_member's_sign": {"agree": 0, "disagree": 0, "too_close_to_tell": 5}, "on_each_pair's_order": {"agree": 2, "disagree": 0, "too_close_to_tell": 8}, "mean_difference": -0.78, "mean_absolute_difference_as_percent_of_the_mean_size": null, "mean_absolute_difference_in_changes_between_members_as_percent_of_their_mean_size": null}, "HSE06, relaxed against r²SCAN": {"on_each_member's_sign": {"agree": 0, "disagree": 0, "too_close_to_tell": 5}, "on_each_pair's_order": {"agree": 2, "disagree": 0, "too_close_to_tell": 8}, "mean_difference": -0.32, "mean_absolute_difference_as_percent_of_the_mean_size": null, "mean_absolute_difference_in_changes_between_members_as_percent_of_their_mean_size": null}}}, {"quantity": "the mean over sites of the formation energy at charge 0, in eV", "methods_and_checks": ["Plane-wave PAW DFT in our DFT code, in periodic amorphous cells of about 72 metal atoms that a learned potential quenched and r²SCAN relaxed. r²SCAN found the structures, and the hybrids are single points there. DD-PBE0 has 1/ε∞ of exact exchange, and HISS is a double range-separated hybrid. Each site is an O that was chosen beside its cell's widest void. \"HSE06, relaxed\" is no single point, but has each structure converged again in HSE06. At each charge DFT relaxed starting structures about the site. Where a first round of those gave a form of the wanted sort, with an even number of electrons, a learned potential proposed more. The lowest form of that sort was taken, which needn't be the lowest in the cell. Where hops were searched, it then settled, step by step, into any lower minimum that it reaches with its charge kept, either over less than 0.2 eV or, if that minimum is no hop away, by a way no higher than its lowest hop. The film wasn't annealed about it. Only whole, neutral N₂ was searched. The first starts lay within about 3.5 Å of the chosen O, and were followed wherever they relaxed to. No dispersion correction was added, which would lower a molecule's energy in the film. Its turning and rattling are treated as harmonic vibrations, which is crude in a wide void. A formation energy counts from the free molecule at rest. A site that has no such form, as one that traps nothing, has no value. Two sites that lead to one form count once. The methods share their sites, so they can agree on a difference that is only the sites' scatter. At 30 sites of ten such defects in three compositions, r²SCAN's search was repeated with up to twice the starts and other random shakes. Of their 55 forms, 51 kept their energy within 0.05 eV. The other four differed by 0.3 to 0.5 eV (20 to 35% of r²SCAN's mean gap), two each way, so a search can miss a lower form. In cells four times as large, relaxed again in r²SCAN at the lower cutoff and with no new search, 55 formation energies moved by 0.13 eV, and 39 levels by 0.12 (root mean squares; both about 9% of that gap). Those of charged added O, of two holes and of two trapped electrons moved by up to 0.5. At the same structures, 16 r²SCAN levels differed in VASP by 0.04 eV, and 47 formation energies by 0.08 (root mean squares; 3 and 6% of that gap). No energy or level of this defect in an amorphous film was compared with a measurement, so those and their trends with composition are unchecked."], "members": [{"member": "In:Ga:Zn = 1:1:0, cooled at 10 K/ps", "note": "Over 8 of 8 sites, with a standard error of about 0.18. Hops were searched at 8 sites, which lets a form settle lower.", "r²SCAN": 1.1, "HSE06": 1.48, "DD-PBE0": 1.44, "HISS": 1.34, "HSE06, relaxed": 1.47}, {"member": "In:Ga:Zn = 2:2:1, cooled at 10 K/ps", "note": "Over 8 of 8 sites, with a standard error of about 0.16. Hops were searched at 7 sites, which lets a form settle lower.", "r²SCAN": 0.72, "HSE06": 1.07, "DD-PBE0": 1.03, "HISS": 0.92, "HSE06, relaxed": 1.07}, {"member": "In:Ga:Zn = 1:1:1, cooled at 10 K/ps", "note": "Over 8 of 8 sites, with a standard error of about 0.19. Hops were searched at 8 sites, which lets a form settle lower.", "r²SCAN": 0.83, "HSE06": 1.2, "DD-PBE0": 1.17, "HISS": 1.07, "HSE06, relaxed": 1.2}, {"member": "In:Ga:Zn = 1:1:2, cooled at 30 K/ps", "note": "Over 8 of 8 sites, with a standard error of about 0.16. Hops were searched at 8 sites, which lets a form settle lower.", "r²SCAN": 0.73, "HSE06": 1.08, "DD-PBE0": 1.04, "HISS": 0.94, "HSE06, relaxed": 1.08}, {"member": "In:Ga:Zn = 1:1:4, cooled at 10 K/ps", "note": "Over 6 of 6 sites, with a standard error of about 0.12. Hops were searched at 6 sites, which lets a form settle lower.", "r²SCAN": 0.75, "HSE06": 1.17, "DD-PBE0": 1.14, "HISS": 1.08, "HSE06, relaxed": 1.16}], "agreement": {"margin": 0.26, "all methods": {"on_each_member's_sign": {"agree": 5, "disagree": 0}, "on_each_pair's_order": {"agree": 3, "disagree": 0, "too_close_to_tell": 7}}, "HSE06 against r²SCAN": {"on_each_member's_sign": {"agree": 5, "disagree": 0}, "on_each_pair's_order": {"agree": 4, "disagree": 0, "too_close_to_tell": 6}, "mean_difference": 0.374, "mean_absolute_difference_as_percent_of_the_mean_size": 45.3, "mean_absolute_difference_in_changes_between_members_as_percent_of_their_mean_size": null}, "DD-PBE0 against r²SCAN": {"on_each_member's_sign": {"agree": 5, "disagree": 0}, "on_each_pair's_order": {"agree": 4, "disagree": 0, "too_close_to_tell": 6}, "mean_difference": 0.338, "mean_absolute_difference_as_percent_of_the_mean_size": 40.9, "mean_absolute_difference_in_changes_between_members_as_percent_of_their_mean_size": null}, "HISS against r²SCAN": {"on_each_member's_sign": {"agree": 5, "disagree": 0}, "on_each_pair's_order": {"agree": 3, "disagree": 0, "too_close_to_tell": 7}, "mean_difference": 0.244, "mean_absolute_difference_as_percent_of_the_mean_size": 29.5, "mean_absolute_difference_in_changes_between_members_as_percent_of_their_mean_size": null}, "HSE06, relaxed against r²SCAN": {"on_each_member's_sign": {"agree": 5, "disagree": 0}, "on_each_pair's_order": {"agree": 4, "disagree": 0, "too_close_to_tell": 6}, "mean_difference": 0.37, "mean_absolute_difference_as_percent_of_the_mean_size": 44.8, "mean_absolute_difference_in_changes_between_members_as_percent_of_their_mean_size": null}}}]}